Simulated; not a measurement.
{"formula": "Ti3In5", "space_group": "P2_1/m", "property": "magnetic ground state among collinear orders", "method": {"name": "r²SCAN", "program": "dft", "known_error": "On metals with no moment on V to Ni or in an f shell in our tests, it told rightly whether a magnet has a net moment or is an antiferromagnet in 4 of 7, gave moments to 7 of 18 that have no magnetic order, and made weak magnets' moments several times too large. Its competing phases and elements may have used any of our builds. Put on one zero, their energies agreed within 0.13 meV per atom in nine of ten, but about one magnetic run in fifty ended in another state."}, "notes": ["The moments are spins alone, and a site's is that within a sphere whose radius is about 0.4 of its atom's shortest bond.", "A label such as Ti1 counts that element's sites, in the structure's order."], "caution": "Some of these results are doubtful; see the notes after them.", "values": {"magnetic_order": "antiferromagnetic", "kind_of_order_is_decided_in_this_method": true, "net_moment_μB_per_formula_unit": 0.0, "site_moments_μB": {"Ti1": [0.5, -0.5], "Ti2": [0.65, -0.65]}, "list_of_orders": [{"order": "the ground state's order (spins opposed in all of the Ti1–Ti2 pairs at 2.98 Å, none of the Ti2–Ti2 pairs at 3.10 Å and all at 4.04 Å)", "energy_meV_per_magnetic_atom": -7.6}, {"order": "spins opposed in none of the Ti1–Ti2 pairs at 2.98 Å, all of the Ti2–Ti2 pairs at 3.10 Å and all at 4.04 Å", "energy_meV_per_magnetic_atom": -3.7}, {"order": "spins opposed in none of the Ti1–Ti2 pairs at 2.98 Å, none of the Ti2–Ti2 pairs at 3.10 Å and all at 4.04 Å", "energy_meV_per_magnetic_atom": -2.7}, {"order": "spins opposed in all of the Ti1–Ti2 pairs at 2.98 Å, none of the Ti2–Ti2 pairs at 3.10 Å and none at 4.04 Å", "energy_meV_per_magnetic_atom": 0}]}, "structure": {"cell": {"a": 5.821, "b": 9.466, "c": 6.059, "beta": 102.28}, "sites": [["Ti", "2e", 0.0345, 0.25, 0.166], ["Ti", "4f", 0.2378, 0.5218, 0.6684], ["In", "2e", 0.0068, 0.25, 0.6307], ["In", "2e", 0.4697, 0.25, 0.5091], ["In", "2e", 0.4964, 0.25, 0.0172], ["In", "4f", 0.229, 0.5281, 0.1705]], "relaxed_in": "r²SCAN", "starting_structure": "a guess, made by putting other elements into a known structure and scaling its cell"}, "ground_state": {"method": "r²SCAN", "program": "dft", "energy_above_hull_meV_per_atom": 170}, "notes_on_the_results": {"notes": ["By their coarse meshes of k-points, the list's energies can be several meV off.", "The crystal's relaxation began in space group Cmcm with 16 atoms in the primitive cell, and didn't keep that symmetry.", "Another structure of this formula, one built by analogy with a form of Ti₃Al₅, in space group Pmmm, lies 98 meV per atom below the crystal.", "Spins are opposed in all of the Ti1–Ti2 pairs at 2.98 Å and in none of the Ti2–Ti2 pairs at 3.10 Å. The spins form alternating (100) layers, 1.4 to 3.0 Å apart. Only some starts reach its moments, and DFT often gives such a metal moments that the real one lacks, so this one's may not be real.", "This is the lowest state found from 36 collinear starts. The list's distances and energies, per Ti, are from rougher runs with fewer k-points, on one structure close to the final one. With the two compared states relaxed and with the full k-points, this state lies 9.7 meV per Ti below the state without moments. The list leaves out further states, from −0.9 up.", "The state without moments gains 37 meV per Ti by a distortion that changes the crystal's symmetry, to which an opposed order led, and the comparison allows for that."]}}